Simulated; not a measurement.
{"material": "Pm-3m MgAg(110) on C2/c SrAl₄O₇(001)", "family": "metals on semiconductors and insulators", "design": {"substrate": "SrAl4O7", "film": "MgAg", "fit": 1}, "method": "One abrupt interface between two stoichiometric slabs in vacuum, at 0 K, with the film strained to the substrate. Indices are on the axes of each space group's standard setting. Each crystal was relaxed beforehand in r²SCAN+rVV10 in VASP. The learned potential PET-MAD ranked its faces and endings, and with D3 chose the arrangement, and but for magnetic metals and some other magnets set the film's thinning and inner displacements and each slab's far face, which DFT holds as they are. r²SCAN+rVV10 in our DFT code (PAW, 480 eV, dipole correction) relaxed up to 6 Å on each side of the interface, and the same atoms of each slab alone, for up to three pairs of endings. The values are those of the pair with the highest work of separation less the cost of its two cuts, which is the potential's less what the bare slabs gain in DFT. That pair's bare substrate is then looked up in a table, made once beforehand, of the slabs that this library's calculations relaxed for the same cut of that face. The lowest in the same cell and on the same k-mesh is taken, unless one on another mesh, or in a smaller cell that tiles this one, is clearly lower. Any with more paired anions is passed over. The table's slab is run as it stands, in this cell and on this k-mesh, and here it's 0.33 J/m² lower than the search's own. So the work of separation, the substrate's bare levels and the dipole are that slab's. The bare film is the search's own, and may not be its lowest. The field that carries the joined cell's band edges to the interface is still fitted with the search's own slab. Band edges are those of the unstrained bulk crystals in HSE06, plus any spin–orbit shift, lined up by the atoms' potentials in each slab's middle, and followed to the interface along any field there. The spin–orbit shifts of SrAl₄O₇ are from r²SCAN in VASP.", "check_against_measurements": {"summary": "The barriers were compared with published measurements on 249 pairs, whatever face was measured and with a pair's two barriers related by its measured gap, and were 0.45 eV off for electrons and 0.53 for holes (root mean square), with the largest misses on wide gaps. Their differences between two substrates under one metal beat predicting none, though for electrons only narrowly without the gaps of over 5 eV, but those between two metals on one substrate didn't: they were 0.44 eV off against 0.38, though 70% of those measured at 0.2 eV or more had the right sign. The works were compared with those of 62 pairs, mostly from liquid drops on ceramics or glass and then raised by 28% (the median by which the solid metals' calculated surface energies exceed their liquids' measured surface tensions), and were 0.76 J/m² too high on average, most of all on nitrides, SiC and diamond, and their differences were worse than predicting none (1.04 against 0.54 J/m²). The dipole is unchecked. Where two metals' barriers were calculated to differ by 0.65 eV or more, the measured difference was typically a third of that, so a ranking of metals is the calculation's, and may not hold in real contacts. The 25 electron barriers that were calculated at 0.6 eV or less, with 1.5 eV or more for holes, were 0.5 eV too low on average. About a fifth of the library was added after this comparison: most of its magnets, ordered alloys and semimetals, every crystal of over 24 atoms, and those with Pr, Nd or a noble gas. Eleven electron barriers with those metals, seven of them Cr's, were then 0.77 eV off, or 0.43 without Cr on BN, which was 2.2 eV too low. Three more were stopped unfinished.", "properties": {"electron barrier": {"bar": "missed, with an error in a change of substrate of 0.63 eV, against a bar of 0.40 and 1.31 for predicting no change", "least_change_taken_as_resolved": "0.65 eV"}, "hole barrier": {"bar": "missed, with an error in a change of substrate of 0.80 eV, against a bar of 0.40 and 1.71 for predicting no change", "least_change_taken_as_resolved": "0.8 eV"}}, "failed": {"a barrier's change between two metals on one substrate": "an error of 0.44 eV, against a bar of 0.40 and 0.38 for predicting no change", "work of separation": "an error in a change of 1.04 J/m², against a bar of 0.45 and 0.54 for predicting no change"}}, "known_limit": "Against measurements of liquid metals on crystals with a gap, this method's works of separation did worse than predicting no change. They are those of ideal, clean faces, and can be many times the measured ones, above all on diamond, SiC and nitrides.", "warnings": ["Nothing tests how far the two crystals would react in time, or whether this interface could be grown. Other faces, endings or oxygen contents can give very different values."], "caution": "Some of these results are doubtful; see the notes after them.", "substrate": {"formula": "SrAl4O7", "space_group": "C2/c", "lattice_lengths_A": [13.008, 9.011, 5.534], "face": "(001)", "cells_in_the_ending": 1, "outer_planes_before_relaxing": "O₂, AlO at 0.7 Å, SrAl₂O at 1.1 Å, AlO at 1.4 Å", "on_the_relaxed_bare_face": "each element's outermost atom lies at a depth of 0.0 Å for O, 0.7 Å for Al and 1.0 Å for Sr", "hse06_gap_eV": 5.59, "r2scan_rvv10_gap_without_spin_orbit_coupling_eV": 4.42, "spin_orbit_coupling_included": true, "bare_ionisation_energy_eV": 8.66, "bare_electron_affinity_eV": 3.07}, "film": {"formula": "MgAg", "space_group": "Pm-3m", "lattice_lengths_A": [3.286, 3.286, 3.286], "face": "(110)", "cells_in_the_ending": 1, "outer_planes_before_relaxing": "MgAg, MgAg at 2.3 Å", "on_the_relaxed_bare_face": "each element's outermost atom lies at a depth of 0.0 Å for Mg and 0.4 Å for Ag", "note": "The lattice lengths are the unstrained crystal's, and the bare levels the strained film's.", "bare_work_function_eV": 4.11}, "fit": "4 cells of MgAg(110) on 1 of SrAl₄O₇(001), with [1-1-2] along [1-10], in 58.6 Å² and 124 atoms; the film is strained by −1.0% and −3.0% in the plane and +1.1% along its normal", "values": {"electron_barrier_eV": 1.41, "hole_barrier_eV": 4.18, "work_of_separation_J_per_m2": 1.14, "shortest_distance_across_A": 2.0, "interface_dipole_eV": -0.36}, "standard_errors": {}, "definitions": {"electron_barrier_eV": "The substrate's conduction edge less the Fermi level.", "hole_barrier_eV": "The Fermi level less the substrate's valence edge.", "work_of_separation_J_per_m2": "The energy to part the interface into two relaxed slabs, with the film still strained.", "shortest_distance_across_A": "The shortest distance between an atom of the substrate and one of the film.", "interface_dipole_eV": "How far joining raises the film's levels against the substrate's, from where a common vacuum level puts them."}, "search": ["the learned potential PET-MAD, with D3's dispersion, relaxed 32 placings, and has a work of separation of 1.68 J/m² for this one, against its own bare slabs", "SrAl₄O₇ ends, before relaxing and in one cell of its face, in O₂, AlO at 0.7 Å, SrAl₂O at 1.1 Å, AlO at 1.4 Å", "MgAg ends, before relaxing and in one cell of its face, in MgAg, MgAg at 2.3 Å"], "other_endings": [], "bonding": "shortest distance across 2.00 Å (Mg–O, the film's atom first); contacts within 1.17 times their covalent radii and 0.7 Å of both atoms' shortest: Mg–O 6.8 per nm² at 2.00–2.16 Å, Mg–Al 1.7 per nm² at 2.79 Å, Ag–Al 3.4 per nm² at 2.82–2.98 Å, Ag–Sr 1.7 per nm² at 3.53 Å", "structure": {"cell_A": [[7.912, 0.0, 0.0], [2.78, 7.408, 0.0], [0.0, 0.0, 43.2]], "symbols": "O O O Al Al Sr O Al Al O O O O O O Al Al Sr O Al Al O O O O O O Al Al Sr O Al Al O O O O O O Al Al Sr O Al Al O O O O O O Al Al Sr O Al Al O O O O O O Al Al Sr O Al Al O O O O O O Al Al Sr O Al Al O O O Mg Ag Mg Ag Mg Ag Mg Ag Mg Ag Mg Ag Mg Ag Mg Ag Mg Ag Mg Ag Mg Ag Mg Ag Mg Ag Mg Ag Mg Ag Mg Ag Mg Ag Mg Ag Mg Ag Mg Ag", "substrate_atoms": 84, "positions_from_the_learned_potential_A": [[5.51, 3.32, 7.1], [0.53, 1.31, 7.25], [4.46, 6.04, 7.61], [1.6, 2.3, 8.05], [8.68, 5.45, 8.51], [5.15, 1.32, 7.86], [9.41, 6.73, 7.69], [3.2, 7.11, 7.9], [5.34, 4.66, 8.11], [1.52, 3.93, 8.46], [6.95, 5.38, 8.75], [2.77, 1.57, 9.1], [4.82, 4.06, 9.75], [3.34, 7.3, 9.79], [6.14, 1.51, 10.2], [2.12, 0.54, 10.38], [7.03, 5.62, 10.51], [2.61, 3.8, 10.7], [8.83, 5.98, 10.35], [6.98, 0.09, 10.7], [5.64, 3.02, 10.86], [6.07, 6.9, 11.1], [6.92, 4.13, 11.47], [1.73, 1.63, 11.72], [4.56, 2.73, 12.22], [7.34, 0.22, 12.48], [2.95, 4.88, 12.87], [0.64, 1.4, 13.06], [7.2, 4.34, 13.22], [3.81, 0.55, 13.3], [8.05, 5.86, 13.3], [9.77, 6.11, 13.38], [4.13, 3.82, 13.54], [7.98, 2.88, 13.73], [5.67, 4.54, 14.12], [1.51, 0.62, 14.38], [3.53, 2.87, 14.88], [10.07, 6.36, 15.14], [4.98, 0.61, 15.53], [3.69, 7.08, 15.72], [5.96, 4.78, 15.88], [1.23, 2.94, 15.96], [7.68, 5.04, 15.96], [8.53, 6.56, 16.04], [4.39, 2.09, 16.2], [4.87, 6.02, 16.39], [5.61, 3.27, 16.78], [0.48, 0.76, 17.04], [3.3, 1.86, 17.54], [8.86, 6.75, 17.8], [1.69, 4.01, 18.19], [7.3, 0.53, 18.38], [5.94, 3.46, 18.54], [5.33, 7.09, 18.62], [6.79, 4.98, 18.62], [8.51, 5.24, 18.7], [2.87, 2.94, 18.86], [6.72, 2.01, 19.05], [4.41, 3.67, 19.43], [3.04, 7.16, 19.69], [2.3, 2.02, 20.23], [8.79, 5.51, 20.47], [6.5, 7.16, 20.95], [2.42, 6.23, 21.03], [4.7, 3.94, 21.16], [7.88, 2.08, 21.23], [6.38, 4.25, 21.39], [7.31, 5.73, 21.46], [3.16, 1.26, 21.57], [3.6, 5.15, 21.69], [4.4, 2.46, 22.1], [9.96, 7.32, 22.35], [2.06, 1.04, 22.93], [7.72, 5.91, 23.24], [8.41, 3.23, 23.28], [8.94, 7.16, 23.76], [4.71, 2.65, 23.87], [4.21, 6.2, 23.78], [5.68, 4.09, 24.29], [7.44, 4.37, 24.13], [1.66, 2.27, 24.13], [5.43, 1.18, 24.36], [3.18, 2.98, 24.66], [9.95, 6.61, 25.11], [0.43, 0.54, 36.1], [3.15, 5.17, 35.8], [4.49, 6.09, 33.57], [9.78, 7.02, 33.68], [0.42, 0.54, 31.3], [3.15, 5.17, 31.3], [4.53, 6.14, 29.12], [9.77, 7.02, 28.91], [0.26, 0.53, 26.39], [3.35, 5.26, 27.0], [8.44, 6.09, 36.1], [8.39, 3.31, 35.8], [1.81, 4.24, 33.57], [7.11, 5.17, 33.68], [8.44, 6.09, 31.3], [8.39, 3.32, 31.3], [1.78, 4.22, 28.99], [7.11, 5.16, 28.9], [8.58, 5.98, 26.52], [8.28, 3.25, 26.54], [5.77, 4.24, 36.1], [5.72, 1.46, 35.8], [7.05, 2.39, 33.57], [4.43, 3.31, 33.68], [5.77, 4.24, 31.3], [5.71, 1.46, 31.3], [7.04, 2.39, 28.96], [4.45, 3.34, 28.87], [5.8, 4.28, 26.41], [5.56, 1.44, 26.83], [3.1, 2.39, 36.1], [5.83, 7.02, 35.8], [4.38, 0.54, 33.57], [1.76, 1.46, 33.68], [3.09, 2.39, 31.3], [5.82, 7.02, 31.3], [4.36, 0.54, 29.04], [1.7, 1.47, 28.88], [3.01, 2.48, 26.59], [5.78, 7.05, 26.78]], "relaxed_positions_A": [[5.51, 3.32, 7.1], [0.53, 1.31, 7.25], [4.46, 6.04, 7.61], [1.6, 2.3, 8.05], [8.68, 5.45, 8.51], [5.15, 1.32, 7.86], [9.41, 6.73, 7.69], [3.2, 7.11, 7.9], [5.34, 4.66, 8.11], [1.52, 3.93, 8.46], [6.95, 5.38, 8.75], [2.77, 1.57, 9.1], [4.82, 4.06, 9.75], [3.34, 7.3, 9.79], [6.14, 1.51, 10.2], [2.12, 0.54, 10.38], [7.03, 5.62, 10.51], [2.61, 3.8, 10.7], [8.83, 5.98, 10.35], [6.98, 0.09, 10.7], [5.64, 3.02, 10.86], [6.07, 6.9, 11.1], [6.92, 4.13, 11.47], [1.73, 1.63, 11.72], [4.56, 2.73, 12.22], [7.34, 0.22, 12.48], [2.95, 4.88, 12.87], [0.64, 1.4, 13.06], [7.2, 4.34, 13.22], [3.81, 0.55, 13.3], [8.05, 5.86, 13.3], [9.77, 6.11, 13.38], [4.13, 3.82, 13.54], [7.98, 2.88, 13.73], [5.67, 4.54, 14.12], [1.51, 0.62, 14.38], [3.53, 2.87, 14.88], [10.07, 6.36, 15.14], [4.98, 0.61, 15.53], [3.69, 7.08, 15.72], [5.96, 4.78, 15.88], [1.23, 2.94, 15.96], [7.68, 5.04, 15.96], [8.53, 6.56, 16.04], [4.39, 2.09, 16.2], [4.87, 6.02, 16.39], [5.61, 3.27, 16.78], [0.48, 0.76, 17.04], [3.3, 1.86, 17.54], [8.86, 6.75, 17.8], [1.69, 4.01, 18.19], [7.3, 0.53, 18.38], [5.94, 3.46, 18.54], [5.33, 7.09, 18.62], [6.79, 4.98, 18.62], [8.51, 5.24, 18.7], [2.87, 2.94, 18.86], [6.72, 2.01, 19.05], [4.41, 3.67, 19.43], [3.03, 7.15, 19.69], [2.3, 2.0, 20.21], [8.8, 5.5, 20.47], [6.5, 7.14, 20.93], [2.42, 6.22, 21.03], [4.7, 3.94, 21.17], [7.88, 2.08, 21.25], [6.39, 4.24, 21.37], [7.31, 5.71, 21.46], [3.16, 1.25, 21.56], [3.61, 5.15, 21.69], [4.39, 2.45, 22.1], [9.95, 7.32, 22.34], [2.04, 1.03, 22.89], [7.72, 5.9, 23.22], [8.41, 3.23, 23.29], [8.93, 7.16, 23.76], [4.7, 2.64, 23.87], [4.2, 6.2, 23.8], [5.67, 4.09, 24.27], [7.44, 4.37, 24.16], [1.64, 2.24, 24.14], [5.43, 1.19, 24.36], [3.17, 2.96, 24.64], [9.93, 6.62, 25.12], [0.43, 0.56, 36.23], [3.16, 5.19, 35.93], [4.49, 6.11, 33.7], [9.79, 7.04, 33.81], [0.43, 0.56, 31.43], [3.15, 5.19, 31.43], [4.52, 6.14, 29.21], [9.79, 7.02, 28.94], [0.27, 0.52, 26.38], [3.33, 5.24, 27.06], [8.45, 6.11, 36.23], [8.4, 3.33, 35.93], [1.82, 4.26, 33.7], [7.11, 5.19, 33.81], [8.45, 6.11, 31.43], [8.39, 3.34, 31.43], [1.77, 4.22, 29.07], [7.11, 5.18, 28.98], [8.56, 6.01, 26.54], [8.26, 3.27, 26.62], [5.78, 4.26, 36.23], [5.73, 1.48, 35.93], [7.06, 2.41, 33.7], [4.44, 3.33, 33.81], [5.77, 4.26, 31.43], [5.72, 1.48, 31.43], [7.05, 2.39, 29.05], [4.47, 3.35, 28.9], [5.78, 4.31, 26.41], [5.58, 1.48, 26.87], [3.11, 2.41, 36.23], [5.83, 7.04, 35.93], [4.39, 0.56, 33.7], [1.77, 1.48, 33.81], [3.1, 2.41, 31.43], [5.83, 7.04, 31.43], [4.37, 0.54, 29.1], [1.71, 1.47, 28.92], [3.0, 2.47, 26.58], [5.74, 7.03, 26.86]], "largest_force_eV_per_A": 0.069}, "notes_on_the_results": {"warnings": ["Alone, the slab of SrAl₄O₇ has rearranged, moving an atom of O by 2.2 Å. Its bare levels are that slab's, and the work is measured against it.", "The method joins the film to the table's slab again only where under 0.5 J/m² of work is left, so this joined cell is the search's own, and may not be the lowest. A lower one would have a higher work, and could have another line-up and dipole.", "The comparison with measurements had each search's own bare slabs and joined cell, so it doesn't test a work that is found this way."]}, "run_times": ["structure search with the learned potential PET-MAD and D3 (124 atoms): 562 s on 16 vCPUs (AMD EPYC).", "r²SCAN+rVV10 potentials and edges of a bulk crystal in our DFT code (24 atoms): 6 s on 16 vCPUs (AMD EPYC).", "HSE06 band edges of a bulk crystal in our DFT code (24 atoms): 15 s on 16 vCPUs (AMD EPYC).", "r²SCAN+rVV10 relaxation of a slab in our DFT code, 3 runs (40 to 124 atoms): 40 to 115 s each on 16 vCPUs (AMD EPYC).", "r²SCAN+rVV10 single point of a slab in our DFT code, 3 runs (40 to 124 atoms): 29 to 140 s each on 16 vCPUs (AMD EPYC).", "r²SCAN+rVV10 single point of the table's slab in our DFT code (84 atoms): 34 s on 16 vCPUs (AMD EPYC).", "HSE06 band edges of SrAl₄O₇, at listed points and over the zone, in our DFT code (24 atoms): 16 s on 16 vCPUs (Intel Xeon)."]}